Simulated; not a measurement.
{"series": "Diffusion of Ti along the Σ11 (332)[1-10] symmetric tilt boundary of metals", "what_changes": "the host", "about": "These values are gathered from the members' own records, and the series may have further members that aren't given here. A pair of members is compared in the methods that have both. The methods disagree on it if two put it in opposite orders, each by more than any stated margin, and it's otherwise too close to tell if one is within that margin. Signs are counted likewise. A percentage is null where the mean size is within the margin. Agreement between methods doesn't show that they're right.", "quantities": [{"quantity": "activation energy in the easiest direction, in eV", "methods_and_checks": ["r²SCAN forms and saddles in the DFT code, from a learned potential's search, with the other methods as single points on those structures, scaled to their own lattices. They're at 0 K, with one defect in a small periodic cell. Each activation energy counts from the lowest state in its own cell, so a boundary that binds the mover can have a higher one than the crystal and still carry more. H, B, C, N and O were made to travel only as interstitials. This sort missed its lab check, of activation energies in metals. Differences between guests in one metal were off by 0.41 eV, or 148% of their measured size. Differences between metals' self-diffusion were off by 0.50 eV, or 54% of their measured size. Most guests' measurements are of the triple product, which includes segregation, and were compared with the route's top over the guest in the perfect crystal. The median of three of our higher-energy boundaries stood for a polycrystal. Each was taken in its easiest direction, though a real polycrystal needs the harder ones too."], "members": [{"member": "Al (fcc)", "r²SCAN": 1.71, "PBEsol": 1.39, "RPBE": 1.31}, {"member": "Cu (fcc)", "r²SCAN": 1.28, "PBEsol": 1.35, "RPBE": 1.14}, {"member": "Mo (bcc)", "r²SCAN": 2.82, "PBEsol": 2.87, "RPBE": 2.68}, {"member": "W (bcc)", "r²SCAN": 3.79, "PBEsol": 3.61, "RPBE": 3.54}], "agreement": {"margin": 0.05, "all methods": {"on_each_member's_sign": {"agree": 4, "disagree": 0}, "on_each_pair's_order": {"agree": 5, "disagree": 0, "too_close_to_tell": 1}}, "PBEsol against r²SCAN": {"on_each_member's_sign": {"agree": 4, "disagree": 0}, "on_each_pair's_order": {"agree": 5, "disagree": 0, "too_close_to_tell": 1}, "mean_difference": -0.095, "mean_absolute_difference_as_percent_of_the_mean_size": 6.5, "mean_absolute_difference_in_changes_between_members_as_percent_of_their_mean_size": 16.2}, "RPBE against r²SCAN": {"on_each_member's_sign": {"agree": 4, "disagree": 0}, "on_each_pair's_order": {"agree": 6, "disagree": 0}, "mean_difference": -0.232, "mean_absolute_difference_as_percent_of_the_mean_size": 9.7, "mean_absolute_difference_in_changes_between_members_as_percent_of_their_mean_size": 10.3}}}, {"quantity": "segregation energy of the lowest state, in eV (negative where it's bound)", "methods_and_checks": [{"for": ["Al (fcc)"], "about": "r²SCAN forms and saddles in the DFT code, from a learned potential's search, with the other methods as single points on those structures, scaled to their own lattices. They're at 0 K, with one defect in a small periodic cell. Each activation energy counts from the lowest state in its own cell, so a boundary that binds the mover can have a higher one than the crystal and still carry more. H, B, C, N and O were made to travel only as interstitials. This sort missed its lab check, of activation energies in metals. Differences between guests in one metal were off by 0.41 eV, or 148% of their measured size. Differences between metals' self-diffusion were off by 0.50 eV, or 54% of their measured size. Most guests' measurements are of the triple product, which includes segregation, and were compared with the route's top over the guest in the perfect crystal. The median of three of our higher-energy boundaries stood for a polycrystal. Each was taken in its easiest direction, though a real polycrystal needs the harder ones too. The perfect crystal's energy, from which a segregation energy counts, is corrected to a cell of 256 sites, by r²SCAN's change there, in every method. Ti in Al still feels its images in these cells. "}, {"for": ["Cu (fcc)", "Mo (bcc)", "W (bcc)"], "about": "r²SCAN forms and saddles in the DFT code, from a learned potential's search, with the other methods as single points on those structures, scaled to their own lattices. They're at 0 K, with one defect in a small periodic cell. Each activation energy counts from the lowest state in its own cell, so a boundary that binds the mover can have a higher one than the crystal and still carry more. H, B, C, N and O were made to travel only as interstitials. This sort missed its lab check, of activation energies in metals. Differences between guests in one metal were off by 0.41 eV, or 148% of their measured size. Differences between metals' self-diffusion were off by 0.50 eV, or 54% of their measured size. Most guests' measurements are of the triple product, which includes segregation, and were compared with the route's top over the guest in the perfect crystal. The median of three of our higher-energy boundaries stood for a polycrystal. Each was taken in its easiest direction, though a real polycrystal needs the harder ones too."}], "members": [{"member": "Al (fcc)", "r²SCAN": -0.1, "PBEsol": -0.04, "RPBE": -0.03}, {"member": "Cu (fcc)", "r²SCAN": -0.31, "PBEsol": -0.32, "RPBE": -0.23}, {"member": "Mo (bcc)", "r²SCAN": 0.1, "PBEsol": 0.1, "RPBE": 0.09}, {"member": "W (bcc)", "r²SCAN": 0.01, "PBEsol": 0.07, "RPBE": 0.02}], "agreement": {"margin": 0.05, "all methods": {"on_each_member's_sign": {"agree": 2, "disagree": 0, "too_close_to_tell": 2}, "on_each_pair's_order": {"agree": 4, "disagree": 0, "too_close_to_tell": 2}}, "PBEsol against r²SCAN": {"on_each_member's_sign": {"agree": 2, "disagree": 0, "too_close_to_tell": 2}, "on_each_pair's_order": {"agree": 5, "disagree": 0, "too_close_to_tell": 1}, "mean_difference": 0.0275, "mean_absolute_difference_as_percent_of_the_mean_size": 25.0, "mean_absolute_difference_in_changes_between_members_as_percent_of_their_mean_size": 20.1}, "RPBE against r²SCAN": {"on_each_member's_sign": {"agree": 2, "disagree": 0, "too_close_to_tell": 2}, "on_each_pair's_order": {"agree": 5, "disagree": 0, "too_close_to_tell": 1}, "mean_difference": 0.0375, "mean_absolute_difference_as_percent_of_the_mean_size": 32.7, "mean_absolute_difference_in_changes_between_members_as_percent_of_their_mean_size": 24.6}}}, {"quantity": "activation energy in the easiest direction less the perfect crystal's, in eV", "methods_and_checks": ["r²SCAN forms and saddles in the DFT code, from a learned potential's search, with the other methods as single points on those structures, scaled to their own lattices. They're at 0 K, with one defect in a small periodic cell. Each activation energy counts from the lowest state in its own cell, so a boundary that binds the mover can have a higher one than the crystal and still carry more. H, B, C, N and O were made to travel only as interstitials. This sort missed its lab check, of activation energies in metals. Differences between guests in one metal were off by 0.41 eV, or 148% of their measured size. Differences between metals' self-diffusion were off by 0.50 eV, or 54% of their measured size. Most guests' measurements are of the triple product, which includes segregation, and were compared with the route's top over the guest in the perfect crystal. The median of three of our higher-energy boundaries stood for a polycrystal. Each was taken in its easiest direction, though a real polycrystal needs the harder ones too."], "members": [{"member": "Al (fcc)", "r²SCAN": -0.62, "PBEsol": -0.87, "RPBE": -0.74}, {"member": "Cu (fcc)", "r²SCAN": -0.59, "PBEsol": -0.62, "RPBE": -0.47}, {"member": "Mo (bcc)", "r²SCAN": -1.74, "PBEsol": -1.51, "RPBE": -1.41}, {"member": "W (bcc)", "r²SCAN": -1.78, "PBEsol": -1.68, "RPBE": -1.44}], "agreement": {"margin": 0.05, "all methods": {"on_each_member's_sign": {"agree": 4, "disagree": 0}, "on_each_pair's_order": {"agree": 4, "disagree": 0, "too_close_to_tell": 2}}, "PBEsol against r²SCAN": {"on_each_member's_sign": {"agree": 4, "disagree": 0}, "on_each_pair's_order": {"agree": 4, "disagree": 0, "too_close_to_tell": 2}, "mean_difference": 0.0125, "mean_absolute_difference_as_percent_of_the_mean_size": 12.9, "mean_absolute_difference_in_changes_between_members_as_percent_of_their_mean_size": 33.5}, "RPBE against r²SCAN": {"on_each_member's_sign": {"agree": 4, "disagree": 0}, "on_each_pair's_order": {"agree": 4, "disagree": 0, "too_close_to_tell": 2}, "mean_difference": 0.168, "mean_absolute_difference_as_percent_of_the_mean_size": 19.2, "mean_absolute_difference_in_changes_between_members_as_percent_of_their_mean_size": 33.9}}}, {"quantity": "activation energy of that mover's dilute flux in the easiest direction less the perfect crystal's, in eV (with the segregation energy counted)", "methods_and_checks": [{"for": ["Al (fcc)"], "about": "r²SCAN forms and saddles in the DFT code, from a learned potential's search, with the other methods as single points on those structures, scaled to their own lattices. They're at 0 K, with one defect in a small periodic cell. Each activation energy counts from the lowest state in its own cell, so a boundary that binds the mover can have a higher one than the crystal and still carry more. H, B, C, N and O were made to travel only as interstitials. This sort missed its lab check, of activation energies in metals. Differences between guests in one metal were off by 0.41 eV, or 148% of their measured size. Differences between metals' self-diffusion were off by 0.50 eV, or 54% of their measured size. Most guests' measurements are of the triple product, which includes segregation, and were compared with the route's top over the guest in the perfect crystal. The median of three of our higher-energy boundaries stood for a polycrystal. Each was taken in its easiest direction, though a real polycrystal needs the harder ones too. The perfect crystal's energy, from which a segregation energy counts, is corrected to a cell of 256 sites, by r²SCAN's change there, in every method. Ti in Al still feels its images in these cells. "}, {"for": ["Cu (fcc)", "Mo (bcc)", "W (bcc)"], "about": "r²SCAN forms and saddles in the DFT code, from a learned potential's search, with the other methods as single points on those structures, scaled to their own lattices. They're at 0 K, with one defect in a small periodic cell. Each activation energy counts from the lowest state in its own cell, so a boundary that binds the mover can have a higher one than the crystal and still carry more. H, B, C, N and O were made to travel only as interstitials. This sort missed its lab check, of activation energies in metals. Differences between guests in one metal were off by 0.41 eV, or 148% of their measured size. Differences between metals' self-diffusion were off by 0.50 eV, or 54% of their measured size. Most guests' measurements are of the triple product, which includes segregation, and were compared with the route's top over the guest in the perfect crystal. The median of three of our higher-energy boundaries stood for a polycrystal. Each was taken in its easiest direction, though a real polycrystal needs the harder ones too."}], "members": [{"member": "Al (fcc)", "r²SCAN": -0.72, "PBEsol": -0.92, "RPBE": -0.78}, {"member": "Cu (fcc)", "r²SCAN": -0.9, "PBEsol": -0.94, "RPBE": -0.71}, {"member": "Mo (bcc)", "r²SCAN": -1.64, "PBEsol": -1.41, "RPBE": -1.32}, {"member": "W (bcc)", "r²SCAN": -1.77, "PBEsol": -1.61, "RPBE": -1.42}], "agreement": {"margin": 0.05, "all methods": {"on_each_member's_sign": {"agree": 4, "disagree": 0}, "on_each_pair's_order": {"agree": 5, "disagree": 1}}, "PBEsol against r²SCAN": {"on_each_member's_sign": {"agree": 4, "disagree": 0}, "on_each_pair's_order": {"agree": 5, "disagree": 0, "too_close_to_tell": 1}, "mean_difference": 0.0375, "mean_absolute_difference_as_percent_of_the_mean_size": 12.5, "mean_absolute_difference_in_changes_between_members_as_percent_of_their_mean_size": 38.3}, "RPBE against r²SCAN": {"on_each_member's_sign": {"agree": 4, "disagree": 0}, "on_each_pair's_order": {"agree": 5, "disagree": 1}, "mean_difference": 0.2, "mean_absolute_difference_as_percent_of_the_mean_size": 18.3, "mean_absolute_difference_in_changes_between_members_as_percent_of_their_mean_size": 35.0}}}]}